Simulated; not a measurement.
{"series": "Adsorption of the compounds MEt3 on bare wurtzite ZnO(10-10)", "what_changes": "the central atom M", "about": "These values are gathered from the members' own records, and the series may have further members that aren't given here. A pair of members is compared in the methods that have both. The methods disagree on it if two put it in opposite orders, each by more than any stated margin, and it's otherwise too close to tell if one is within that margin. Signs are counted likewise. A percentage is null where the mean size is within the margin. Agreement between methods doesn't show that they're right.", "quantities": [{"quantity": "adsorption energy, in eV", "methods_and_checks": ["Plane-wave PAW DFT, with one adsorbate in a periodic slab's cell. A learned potential proposed the poses, r²SCAN+rVV10 relaxed the best, and the other functionals took its lowest structure, which they relaxed again on metals and left as it was elsewhere, so another form may be lower in them. Each value is for the lowest structure found in which the adsorbate stays whole, counted from the clean slab and the free adsorbate, and is negative for binding. A member that reacted in every start, or in effect in its lowest structure, is missing. Reactions weren't searched for and no barrier was calculated, so a member with no remark on a lower product may be only metastable too. Members can also differ in their cell, as each one's coverage shows, and unlike surfaces in their slab's thickness and in how fully they're ended."], "members": [{"member": "AlEt3", "note": "0.7 per nm²; Al bonded to the surface's O at 1.81 Å; counted from the monomer, though its vapour can be largely dimers; its class is unchecked against measurements", "r²SCAN+rVV10": -2.96, "rev-vdW-DF2": -2.46, "RPBE-D3": -2.71, "HSE06-D3": -2.96, "ωB97M-V": -2.93}, {"member": "GaEt3", "note": "0.7 per nm²; Ga bonded to the surface's O at 1.96 Å; its class is unchecked against measurements", "r²SCAN+rVV10": -2.19, "rev-vdW-DF2": -1.73, "RPBE-D3": -1.99, "HSE06-D3": -2.17, "ωB97M-V": -2.13}, {"member": "InEt3", "note": "0.7 per nm²; In bonded to the surface's O at 2.18 Å, with 1 In–C bond much stretched; the search also met a lower product of a reaction, at -2.53 eV in r²SCAN+rVV10; its class is unchecked against measurements; its own record has a doubt", "r²SCAN+rVV10": -2.33, "rev-vdW-DF2": -1.9, "RPBE-D3": -2.21, "HSE06-D3": -2.28, "ωB97M-V": -2.25}], "agreement": {"margin": 0.05, "all methods": {"on_each_member's_sign": {"agree": 3, "disagree": 0}, "on_each_pair's_order": {"agree": 3, "disagree": 0}}, "rev-vdW-DF2 against r²SCAN+rVV10": {"on_each_member's_sign": {"agree": 3, "disagree": 0}, "on_each_pair's_order": {"agree": 3, "disagree": 0}, "mean_difference": 0.463, "mean_absolute_difference_as_percent_of_the_mean_size": 18.6, "mean_absolute_difference_in_changes_between_members_as_percent_of_their_mean_size": 9.1}, "RPBE-D3 against r²SCAN+rVV10": {"on_each_member's_sign": {"agree": 3, "disagree": 0}, "on_each_pair's_order": {"agree": 3, "disagree": 0}, "mean_difference": 0.19, "mean_absolute_difference_as_percent_of_the_mean_size": 7.6, "mean_absolute_difference_in_changes_between_members_as_percent_of_their_mean_size": 16.9}, "HSE06-D3 against r²SCAN+rVV10": {"on_each_member's_sign": {"agree": 3, "disagree": 0}, "on_each_pair's_order": {"agree": 3, "disagree": 0}, "mean_difference": 0.0233, "mean_absolute_difference_as_percent_of_the_mean_size": 0.9, "mean_absolute_difference_in_changes_between_members_as_percent_of_their_mean_size": 6.5}, "ωB97M-V against r²SCAN+rVV10": {"on_each_member's_sign": {"agree": 3, "disagree": 0}, "on_each_pair's_order": {"agree": 3, "disagree": 0}, "mean_difference": 0.0567, "mean_absolute_difference_as_percent_of_the_mean_size": 2.3, "mean_absolute_difference_in_changes_between_members_as_percent_of_their_mean_size": 6.5}}}]}